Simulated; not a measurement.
{"material": "P6₃/mmc BN(0001) on Fddd RuAl₂(111)", "family": "junctions of semiconductors and insulators", "design": {"substrate": "RuAl2", "film": "BN", "fit": 1}, "method": "One abrupt interface between two stoichiometric slabs in vacuum, at 0 K, with the film strained to the substrate. Indices are on the axes of each space group's standard setting. Each crystal was relaxed beforehand in r²SCAN+rVV10 in VASP. The learned potential PET-MAD ranked its faces and endings, and with D3 chose the arrangement, and but for magnetic metals and some other magnets set the film's thinning and inner displacements and each slab's far face, which DFT holds as they are. r²SCAN+rVV10 in our DFT code (PAW, 480 eV, dipole correction) relaxed up to 6 Å on each side of the interface, and the same atoms of each slab alone, for up to three pairs of endings. The values are those of the pair with the highest work of separation less the cost of its two cuts, which is the potential's less what the bare slabs gain in DFT. Band edges are those of the unstrained bulk crystals in HSE06, plus any spin–orbit shift from r²SCAN in VASP, lined up by the atoms' potentials in each slab's middle, and followed to the interface along any field there.", "check_against_measurements": {"summary": "The valence offsets were compared with published measurements on 103 pairs, whatever face was measured, and the conduction offsets on 40, many of them derived from measured gaps. They were 0.91 and 0.93 eV off (root mean square). Half of the valence offsets were within 0.38 eV, but 19 missed by over 1 eV, and the worst by 3.9 eV. Sorted afterwards, those with a face that is said to be made neutral by a partly filled plane, or with a warning of a field, did no better than predicting no change, and those with a gap of over 6 eV were about 1.2 eV off. The work and the dipole are unchecked. About a fifth of the library was added after this comparison: most of its magnets, ordered alloys and semimetals, every crystal of over 24 atoms, and those with Pr, Nd or a noble gas.", "properties": {"valence offset": {"bar": "missed, with a mean error in a change of 0.92 eV, against a bar of 0.35 and 1.76 for predicting no change", "least_change_taken_as_resolved": "0.95 eV"}, "conduction offset": {"bar": "missed, with a mean error in a change of 0.70 eV, against a bar of 0.35 and 1.42 for predicting no change", "least_change_taken_as_resolved": "0.95 eV"}}}, "warnings": ["Nothing tests how far the two crystals would react in time, or whether this interface could be grown. Other faces, endings or oxygen contents can give very different values."], "caution": "Some of these results are doubtful; see the notes after them.", "substrate": {"formula": "RuAl2", "space_group": "Fddd", "lattice_lengths_A": [4.699, 7.963, 8.772], "face": "(111)", "cells_in_the_ending": 1, "outer_planes_before_relaxing": "Al, RuAl at 1.1 Å, RuAl at 2.3 Å", "on_the_relaxed_bare_face": "each element's outermost atom lies at a depth of 0.0 Å for Al and 1.1 Å for Ru", "hse06_gap_eV": 0.59, "r2scan_rvv10_gap_without_spin_orbit_coupling_eV": 0.18, "spin_orbit_coupling_included": true, "bare_ionisation_energy_eV": 4.05, "bare_electron_affinity_eV": 3.45}, "film": {"formula": "BN", "space_group": "P6_3/mmc", "lattice_lengths_A": [2.502, 2.502, 6.471], "face": "(0001)", "cells_in_the_ending": 1, "outer_planes_before_relaxing": "BN, BN at 3.2 Å", "on_the_relaxed_bare_face": "each element's outermost atom lies at a depth of 0.0 Å for N and 0.0 Å for B", "note": "The lattice lengths are the unstrained crystal's, and the bare levels the strained film's.", "hse06_gap_eV": 5.52, "r2scan_rvv10_gap_without_spin_orbit_coupling_eV": 4.72, "spin_orbit_coupling_included": false, "bare_ionisation_energy_eV": 6.82, "bare_electron_affinity_eV": 1.3}, "fit": "8 cells of BN(0001) on 2 of RuAl₂(111), with [11-20] along [10-1], in 44.7 Å² and 168 atoms; the film is strained by +4.1% and −1.1% in the plane and +0.6% along its normal", "values": {"valence_offset_eV": -3.7, "conduction_offset_eV": 1.22, "work_of_separation_J_per_m2": 0.36, "shortest_distance_across_A": 2.97, "interface_dipole_eV": -0.92, "alignment": "straddling (type I), with the lower conduction edge in RuAl₂ and the higher valence edge in RuAl₂"}, "standard_errors": {}, "definitions": {"valence_offset_eV": "The film's valence edge less the substrate's.", "conduction_offset_eV": "The film's conduction edge less the substrate's.", "work_of_separation_J_per_m2": "The energy to part the interface into two relaxed slabs, with the film still strained.", "shortest_distance_across_A": "The shortest distance between an atom of the substrate and one of the film.", "interface_dipole_eV": "How far joining raises the film's levels against the substrate's, from where a common vacuum level puts them."}, "search": ["the learned potential PET-MAD, with D3's dispersion, relaxed 32 placings, and has a work of separation of 0.31 J/m² for this one", "RuAl₂ ends, before relaxing and in one cell of its face, in Al, RuAl at 1.1 Å, RuAl at 2.3 Å", "BN ends, before relaxing and in one cell of its face, in BN, BN at 3.2 Å"], "other_endings": [], "bonding": "shortest distance across 2.97 Å (N–Al, the film's atom first); contacts within 1.17 times their covalent radii and 0.7 Å of both atoms' shortest: none", "structure": {"cell_A": [[1.194, 4.83, 0.0], [-9.246, 0.0, 0.0], [0.0, 0.0, 56.0]], "symbols": "Al Al Ru Ru Al Al Al Al Ru Ru Al Al Al Al Ru Ru Al Al Al Al Ru Ru Al Al Al Al Ru Ru Al Al Al Al Ru Ru Al Al Al Al Ru Ru Al Al Al Al Ru Ru Al Al Al Al Ru Ru Al Al Al Al Ru Ru Al Al Al Al Ru Ru Al Al Al Al Ru Ru Al Al B N B N B N B N B N B N B N B N B N B N B N B N B N B N B N B N B N B N B N B N B N B N B N B N B N B N B N B N B N B N B N B N B N B N B N B N B N B N B N B N B N B N B N B N B N B N B N B N", "substrate_atoms": 72, "positions_from_the_learned_potential_A": [[-1.94, 2.94, 7.6], [-0.63, 0.2, 8.22], [0.34, 2.54, 8.65], [-1.95, 4.47, 9.62], [-1.96, 1.86, 9.87], [0.33, 3.95, 10.72], [-4.25, 1.38, 11.09], [-1.95, 3.36, 12.0], [-2.0, 0.81, 12.33], [0.31, 2.8, 13.23], [-4.37, 0.25, 13.52], [-2.06, 2.24, 14.43], [-0.83, 4.5, 14.77], [0.29, 1.66, 15.69], [-3.2, 3.94, 15.98], [-2.08, 1.1, 16.9], [-0.94, 3.38, 17.19], [-4.45, 0.55, 18.11], [-3.22, 2.81, 18.45], [-0.91, 4.8, 19.37], [-0.96, 2.25, 19.66], [-3.27, 4.24, 20.57], [-3.33, 1.69, 20.87], [-1.02, 3.68, 21.78], [-0.99, 1.11, 22.12], [-3.3, 3.1, 23.04], [-3.35, 0.55, 23.33], [-1.04, 2.54, 24.23], [0.1, 4.83, 24.57], [-3.4, 1.97, 25.46], [-2.18, 4.23, 25.81], [-1.07, 1.47, 26.72], [0.09, 3.72, 26.97], [-3.38, 0.81, 27.86], [-2.41, 3.15, 28.27], [-1.14, 0.36, 29.01], [-6.56, 2.94, 7.6], [-5.25, 0.2, 8.22], [-4.29, 2.54, 8.65], [-6.57, 4.47, 9.62], [-6.59, 1.86, 9.87], [-4.29, 3.95, 10.72], [-8.88, 1.38, 11.09], [-6.57, 3.36, 12.0], [-6.62, 0.81, 12.33], [-4.31, 2.8, 13.23], [-8.99, 0.25, 13.52], [-6.68, 2.24, 14.43], [-5.45, 4.5, 14.77], [-4.34, 1.66, 15.69], [-7.82, 3.94, 15.98], [-6.7, 1.1, 16.9], [-5.56, 3.38, 17.19], [-9.07, 0.55, 18.11], [-7.84, 2.81, 18.45], [-5.53, 4.8, 19.37], [-5.59, 2.25, 19.66], [-7.9, 4.24, 20.57], [-7.95, 1.69, 20.87], [-5.64, 3.68, 21.78], [-5.61, 1.11, 22.12], [-7.92, 3.1, 23.04], [-7.97, 0.55, 23.33], [-5.67, 2.54, 24.22], [-4.52, 4.82, 24.55], [-8.05, 1.98, 25.47], [-6.81, 4.24, 25.81], [-5.7, 1.49, 26.67], [-4.53, 3.71, 26.93], [-8.0, 0.81, 27.87], [-7.03, 3.15, 28.28], [-5.72, 0.39, 28.92], [-7.91, 0.89, 48.4], [-6.29, 4.32, 48.4], [-6.34, 4.3, 45.07], [-7.96, 0.87, 45.07], [-7.94, 0.89, 41.67], [-6.31, 4.32, 41.67], [-6.32, 4.32, 38.41], [-7.94, 0.89, 38.41], [-7.92, 0.9, 35.04], [-6.29, 4.32, 35.04], [-6.3, 4.31, 31.66], [-7.92, 0.87, 31.71], [-0.53, 2.7, 48.4], [-0.1, 1.3, 48.4], [-0.15, 1.28, 45.07], [-0.58, 2.69, 45.07], [-0.56, 2.7, 41.67], [-0.13, 1.3, 41.67], [-0.13, 1.3, 38.41], [-0.56, 2.7, 38.41], [-0.53, 2.71, 35.04], [-0.1, 1.3, 35.04], [-0.09, 1.29, 31.58], [-0.54, 2.68, 31.63], [-7.32, 3.3, 48.4], [-6.88, 1.9, 48.4], [-6.93, 1.89, 45.07], [-7.37, 3.29, 45.07], [-7.34, 3.31, 41.67], [-6.91, 1.9, 41.67], [-6.91, 1.9, 38.41], [-7.35, 3.31, 38.41], [-7.32, 3.31, 35.04], [-6.89, 1.91, 35.04], [-6.9, 1.88, 31.67], [-7.32, 3.29, 31.62], [-1.13, 0.29, 48.4], [0.5, 3.71, 48.4], [0.45, 3.7, 45.07], [-1.18, 0.27, 45.07], [-1.16, 0.29, 41.67], [0.47, 3.71, 41.67], [0.47, 3.71, 38.41], [-1.16, 0.29, 38.41], [-1.13, 0.29, 35.05], [0.5, 3.72, 35.04], [0.5, 3.68, 31.56], [-1.14, 0.27, 31.39], [-2.99, 2.1, 48.4], [-2.56, 0.69, 48.4], [-2.61, 0.68, 45.07], [-3.04, 2.08, 45.07], [-3.02, 2.1, 41.67], [-2.59, 0.69, 41.67], [-2.59, 0.69, 38.41], [-3.02, 2.1, 38.41], [-3.0, 2.1, 35.04], [-2.56, 0.7, 35.04], [-2.59, 0.69, 31.58], [-3.0, 2.08, 31.67], [-2.39, 4.51, 48.4], [-1.96, 3.11, 48.4], [-2.01, 3.09, 45.07], [-2.45, 4.5, 45.07], [-2.42, 4.51, 41.67], [-1.99, 3.11, 41.67], [-1.99, 3.11, 38.41], [-2.42, 4.51, 38.41], [-2.4, 4.52, 35.04], [-1.97, 3.11, 35.04], [-1.97, 3.09, 31.67], [-2.4, 4.5, 31.71], [-5.45, 1.49, 48.4], [-5.02, 0.09, 48.4], [-5.07, 0.08, 45.07], [-5.5, 1.48, 45.07], [-5.48, 1.49, 41.67], [-5.05, 0.09, 41.67], [-5.05, 0.09, 38.41], [-5.48, 1.49, 38.41], [-5.46, 1.5, 35.04], [-5.02, 0.1, 35.04], [-5.02, 0.07, 31.71], [-5.46, 1.48, 31.68], [-4.85, 3.91, 48.4], [-4.42, 2.51, 48.4], [-4.47, 2.49, 45.07], [-4.91, 3.89, 45.07], [-4.88, 3.91, 41.67], [-4.45, 2.51, 41.67], [-4.45, 2.51, 38.41], [-4.89, 3.91, 38.41], [-4.86, 3.92, 35.04], [-4.43, 2.51, 35.04], [-4.43, 2.49, 31.67], [-4.86, 3.9, 31.67]], "relaxed_positions_A": [[-1.94, 2.94, 7.6], [-0.63, 0.2, 8.22], [0.34, 2.54, 8.65], [-1.95, 4.47, 9.62], [-1.96, 1.86, 9.87], [0.33, 3.95, 10.72], [-4.25, 1.38, 11.09], [-1.95, 3.36, 12.0], [-2.0, 0.81, 12.33], [0.31, 2.8, 13.23], [-4.37, 0.25, 13.52], [-2.06, 2.24, 14.43], [-0.83, 4.5, 14.77], [0.29, 1.66, 15.69], [-3.2, 3.94, 15.98], [-2.08, 1.1, 16.9], [-0.94, 3.38, 17.19], [-4.45, 0.55, 18.11], [-3.22, 2.81, 18.45], [-0.91, 4.8, 19.37], [-0.96, 2.25, 19.66], [-3.27, 4.24, 20.57], [-3.33, 1.69, 20.87], [-1.02, 3.68, 21.78], [-0.99, 1.11, 22.12], [-3.3, 3.1, 23.04], [-3.35, 0.55, 23.33], [-1.03, 2.55, 24.23], [0.11, 4.83, 24.56], [-3.41, 1.99, 25.45], [-2.17, 4.23, 25.82], [-1.07, 1.52, 26.67], [0.11, 3.74, 26.96], [-3.37, 0.85, 27.88], [-2.4, 3.19, 28.31], [-1.09, 0.46, 28.94], [-6.56, 2.94, 7.6], [-5.25, 0.2, 8.22], [-4.29, 2.54, 8.65], [-6.57, 4.47, 9.62], [-6.59, 1.86, 9.87], [-4.29, 3.95, 10.72], [-8.88, 1.38, 11.09], [-6.57, 3.36, 12.0], [-6.62, 0.81, 12.33], [-4.31, 2.8, 13.23], [-8.99, 0.25, 13.52], [-6.68, 2.24, 14.43], [-5.45, 4.5, 14.77], [-4.34, 1.66, 15.69], [-7.82, 3.94, 15.98], [-6.7, 1.1, 16.9], [-5.56, 3.38, 17.19], [-9.07, 0.55, 18.11], [-7.84, 2.81, 18.45], [-5.53, 4.8, 19.37], [-5.59, 2.25, 19.66], [-7.9, 4.24, 20.57], [-7.95, 1.69, 20.87], [-5.64, 3.68, 21.78], [-5.61, 1.11, 22.12], [-7.92, 3.1, 23.04], [-7.97, 0.55, 23.33], [-5.66, 2.55, 24.23], [-4.52, 4.83, 24.56], [-8.04, 1.99, 25.45], [-6.79, 4.23, 25.82], [-5.7, 1.52, 26.66], [-4.52, 3.74, 26.95], [-7.99, 0.85, 27.89], [-7.03, 3.19, 28.31], [-5.7, 0.46, 28.93], [-7.94, 0.86, 48.44], [-6.31, 4.29, 48.44], [-6.36, 4.27, 45.11], [-7.99, 0.85, 45.11], [-7.97, 0.86, 41.71], [-6.34, 4.29, 41.71], [-6.34, 4.29, 38.46], [-7.97, 0.86, 38.46], [-7.89, 0.9, 35.2], [-6.26, 4.33, 35.2], [-6.33, 4.3, 31.97], [-7.95, 0.87, 32.0], [-0.56, 2.67, 48.44], [-0.12, 1.27, 48.44], [-0.17, 1.26, 45.11], [-0.61, 2.66, 45.11], [-0.58, 2.67, 41.71], [-0.15, 1.27, 41.71], [-0.15, 1.27, 38.46], [-0.59, 2.67, 38.46], [-0.51, 2.71, 35.2], [-0.08, 1.31, 35.2], [-0.13, 1.28, 31.95], [-0.57, 2.68, 31.96], [-7.34, 3.28, 48.44], [-6.91, 1.87, 48.44], [-6.96, 1.86, 45.11], [-7.39, 3.26, 45.11], [-7.37, 3.28, 41.71], [-6.94, 1.87, 41.71], [-6.94, 1.87, 38.46], [-7.37, 3.28, 38.46], [-7.29, 3.32, 35.2], [-6.86, 1.91, 35.2], [-6.93, 1.88, 31.97], [-7.36, 3.29, 31.96], [-1.15, 0.26, 48.44], [0.47, 3.69, 48.44], [0.42, 3.67, 45.11], [-1.2, 0.24, 45.11], [-1.18, 0.26, 41.71], [0.45, 3.69, 41.71], [0.44, 3.69, 38.46], [-1.18, 0.26, 38.46], [-1.11, 0.3, 35.2], [0.52, 3.72, 35.2], [0.46, 3.69, 31.95], [-1.17, 0.27, 31.91], [-3.02, 2.07, 48.44], [-2.58, 0.67, 48.44], [-2.64, 0.65, 45.11], [-3.07, 2.05, 45.11], [-3.04, 2.07, 41.71], [-2.61, 0.67, 41.71], [-2.61, 0.67, 38.46], [-3.05, 2.07, 38.46], [-2.97, 2.11, 35.2], [-2.54, 0.7, 35.2], [-2.61, 0.68, 31.96], [-3.03, 2.08, 31.98], [-2.42, 4.48, 48.44], [-1.99, 3.08, 48.44], [-2.04, 3.07, 45.11], [-2.47, 4.47, 45.11], [-2.45, 4.49, 41.71], [-2.02, 3.08, 41.71], [-2.02, 3.08, 38.46], [-2.45, 4.48, 38.46], [-2.37, 4.52, 35.2], [-1.94, 3.12, 35.2], [-2.0, 3.09, 31.98], [-2.43, 4.49, 32.0], [-5.48, 1.47, 48.44], [-5.04, 0.06, 48.44], [-5.1, 0.05, 45.11], [-5.53, 1.45, 45.11], [-5.51, 1.47, 41.71], [-5.07, 0.06, 41.71], [-5.08, 0.06, 38.46], [-5.51, 1.47, 38.46], [-5.43, 1.5, 35.2], [-5.0, 0.1, 35.2], [-5.05, 0.07, 31.99], [-5.49, 1.48, 31.98], [-4.88, 3.88, 48.44], [-4.45, 2.48, 48.44], [-4.5, 2.46, 45.11], [-4.93, 3.87, 45.11], [-4.91, 3.88, 41.71], [-4.48, 2.48, 41.71], [-4.48, 2.48, 38.46], [-4.91, 3.88, 38.46], [-4.83, 3.92, 35.2], [-4.4, 2.52, 35.2], [-4.46, 2.49, 31.97], [-4.89, 3.89, 31.96]], "largest_force_eV_per_A": 0.013}, "notes_on_the_results": {"warnings": ["Alone, the slab of RuAl₂ has states deep in its gap, as a face that isn't fully reconstructed does. Its bare levels, the dipole and the work may therefore be far from a real surface's, and so may the line-up where the crystals hardly bond.", "The joined cell has next to no gap in r²SCAN, so the offsets depend on how the states there are filled."]}, "run_times": ["structure search with the learned potential PET-MAD and D3 (168 atoms): 850 s on 16 vCPUs (AMD EPYC).", "r²SCAN+rVV10 potentials and edges of a bulk crystal in our DFT code, 2 runs (4 to 6 atoms): 3 to 6 s each on 16 vCPUs (AMD EPYC).", "HSE06 band edges of a bulk crystal in our DFT code, 2 runs (4 to 6 atoms): 4 to 12 s each on 16 vCPUs (AMD EPYC, Intel Xeon).", "r²SCAN+rVV10 relaxation of a slab in our DFT code, 3 runs (72 to 168 atoms): 41 to 739 s each on 16 vCPUs (AMD EPYC, Intel Xeon).", "r²SCAN+rVV10 single point of a slab in our DFT code, 3 runs (72 to 168 atoms): 68 to 167 s each on 16 vCPUs (AMD EPYC, Intel Xeon)."]}